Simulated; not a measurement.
{"title": "Ordered monolayers of R–C≡CH (R = dodecyl) on diamond(111), with one H on each top C atom", "method": "Plane-wave PAW DFT in VASP 6.6.1, at 0 K with no vibrations. rev-vdW-DF2 relaxed the structures, and r²SCAN+rVV10, optB88-vdW and BEEF-vdW are single points on those. The three vdW-DFs use VASP's recommended PAW datasets at 500 eV, and r²SCAN+rVV10 harder ones at 600 eV. The single points have real-space projectors, a dipole correction and on a metal a finer mesh of k-points than the relaxations. Smearing is Gaussian, of 0.15 eV on a metal and otherwise 0.03, and energies are extrapolated to none. At each density, rigid molecules with extended chains were packed from random starts, the learned potential PET-MAD-S with D3 relaxed and varied the best of those, and DFT relaxed the lowest few. The free molecule is the lowest of up to four conformers, with its chain extended.", "known_errors": "This kind of calculation missed our marks against measured monolayers, each of which was compared at its measured density, or else at the one with the lowest energy per molecule. For 33 layers the change of work function was off by 0.5 to 0.6 eV (69 to 87%, by the functional), mostly too negative, which is about as poor as guessing one value. Only 8 of those were measured from a clean face, and there rev-vdW-DF2 was off by 0.4 eV (56%). The tilts of 22 were off by 23° (109%), mostly too large. The thicknesses of 13 were off by 18%, and the densities of 18 by 19%, both mostly too small. The energies are unchecked. A second, harder search of 55 random layers found a packing over 0.1 eV lower for 3 of them, by up to 0.3 eV (16%). It moved their changes of work function, which depend strongly on the packing, by about 0.14 eV (12%) on average, and by up to 1.6 eV. Finer k-points moved 16 layers' energies by at most 0.02 eV (0.3% on average). The layer is a perfect crystal with at most three molecules in its cell, on a flat face. So small a cell can space the heads unevenly, which overstates a layer's crowding. A real layer has disordered chains, domains and pinholes, and may rebuild the face, as thiolates do on Cu, Ag and Au by binding adatoms. The search started from the stated form of the head, with acidic protons free to move, so another form may be lower. No barrier to forming the layer, or to its falling apart, was calculated. The energies leave out the entropy that a gas loses on binding, and any solvent, so they don't by themselves say which density forms. ", "face": {"name": "diamond(111), with one H on each top C atom", "made": "The slab was cut from the bulk crystal, with 3 bilayers and an H-capped back. The lowest bilayer and its H are held. It keeps the lattice constants of r²SCAN+rVV10, and was relaxed again in each layer's own cell."}, "molecule": {"formula": "C₁₄H₂₆", "smiles": "C#CCCCCCCCCCCCC", "R": "dodecyl"}, "equation": "C–H* + R–C≡CH → C–CH=CHR*", "notation": "* marks what is on the face, and a negative energy is downhill from the clean face and the gas. A tilt is from the face's normal, and the thickness runs from the clean face's highest atom to each molecule's highest, both other than H, and is averaged over the cell's molecules. The change of work function is that of the vacuum level over the face, against that under the slab. It leaves out band bending.", "layers": [{"molecules_per_nm²": 5.21, "area_per_molecule_Å²": 19.2, "molecules_in_the_cell": 2, "k_points": "2×4", "energy_of_the_equation_per_molecule_eV": {"rev-vdW-DF2": -2.17, "r²SCAN+rVV10": -2.25, "optB88-vdW": -2.57, "BEEF-vdW": -1.61}, "energy_per_area_in_rev-vdW-DF2_eV_per_nm²": -11.3, "change_of_work_function_eV": {"rev-vdW-DF2": -0.42, "r²SCAN+rVV10": -0.37, "optB88-vdW": -0.39, "BEEF-vdW": -0.39}, "tilt_of_each_tail_degrees": [27, 25], "thickness_Å": 16.6, "gauche_bonds_within_the_cell's_tails": 0, "each_molecule's_bonds_to_the_face_Å": ["C–C 1.53", "C–C 1.53"], "packings_relaxed_with_the_potential": 80, "DFT's_other_packings_above_it_eV_per_molecule": [0.0, 0.09]}, {"molecules_per_nm²": 4.56, "area_per_molecule_Å²": 21.9, "molecules_in_the_cell": 1, "k_points": "4×4", "energy_of_the_equation_per_molecule_eV": {"rev-vdW-DF2": -2.2, "r²SCAN+rVV10": -2.28, "optB88-vdW": -2.59, "BEEF-vdW": -1.66}, "energy_per_area_in_rev-vdW-DF2_eV_per_nm²": -10.0, "change_of_work_function_eV": {"rev-vdW-DF2": -0.44, "r²SCAN+rVV10": -0.39, "optB88-vdW": -0.41, "BEEF-vdW": -0.41}, "tilt_of_each_tail_degrees": [38], "thickness_Å": 14.8, "gauche_bonds_within_the_cell's_tails": 0, "each_molecule's_bonds_to_the_face_Å": ["C–C 1.53"], "packings_relaxed_with_the_potential": 69, "DFT's_other_packings_above_it_eV_per_molecule": [0.01, 0.04]}, {"molecules_per_nm²": 3.65, "area_per_molecule_Å²": 27.4, "molecules_in_the_cell": 1, "k_points": "3×4", "energy_of_the_equation_per_molecule_eV": {"rev-vdW-DF2": -2.13, "r²SCAN+rVV10": -2.19, "optB88-vdW": -2.5, "BEEF-vdW": -1.66}, "energy_per_area_in_rev-vdW-DF2_eV_per_nm²": -7.8, "change_of_work_function_eV": {"rev-vdW-DF2": -0.48, "r²SCAN+rVV10": -0.43, "optB88-vdW": -0.45, "BEEF-vdW": -0.45}, "tilt_of_each_tail_degrees": [50], "thickness_Å": 12.6, "gauche_bonds_within_the_cell's_tails": 0, "each_molecule's_bonds_to_the_face_Å": ["C–C 1.53"], "packings_relaxed_with_the_potential": 64, "DFT's_other_packings_above_it_eV_per_molecule": [0.03, 0.08]}], "between_the_densities": {"molecules_per_nm²_with_the_lowest_energy_per_molecule": {"rev-vdW-DF2": 4.56, "r²SCAN+rVV10": 4.56, "optB88-vdW": 4.56, "BEEF-vdW": 3.65}, "one_density_is_within_0.05_eV_of_the_lowest_in_every_method": true, "energy_of_each_added_molecule_eV": {"from 3.65 to 4.56 per nm²": {"rev-vdW-DF2": -2.5, "r²SCAN+rVV10": -2.6, "optB88-vdW": -2.9, "BEEF-vdW": -1.6}, "from 4.56 to 5.21 per nm²": {"rev-vdW-DF2": -2.0, "r²SCAN+rVV10": -2.0, "optB88-vdW": -2.4, "BEEF-vdW": -1.3}}, "note": "An added molecule's energy is a small difference between two layers, which magnifies their errors several times."}, "structure_of_one_layer": {"molecules_per_nm²": 3.65, "cell_Å": [[-6.288, 2.178, 0.0], [0.0, -4.357, 0.0], [0.0, 0.0, 48.0]], "atoms_Å": ["C -3.77 0.73 2.10 held", "H -3.77 0.73 1.00 held", "C -5.03 0.00 2.61 held", "C -2.52 -0.00 4.16", "C -3.78 -0.73 4.68", "C -1.26 -0.73 6.21", "C -2.50 -1.46 6.70", "H -2.45 -1.49 7.81", "C -5.03 -1.45 2.10 held", "H -5.03 -1.45 1.00 held", "C 0.00 0.00 2.61 held", "C -3.78 -2.18 4.16", "C -5.03 1.46 4.68", "C -2.52 -2.90 6.20", "C -3.76 0.74 6.71", "H -3.74 0.78 7.81", "C -1.26 -3.63 2.10 held", "H -1.26 -3.63 1.00 held", "C -2.52 0.00 2.61 held", "C 0.00 0.00 4.16", "C -1.26 -0.73 4.67", "C -5.03 1.45 6.24", "C -0.01 -1.46 6.71", "H -0.03 -1.49 7.82", "C -2.52 -1.45 2.10 held", "H -2.52 -1.45 1.00 held", "C -3.77 -2.18 2.61 held", "C -1.26 -2.18 4.16", "C -2.52 -2.90 4.66", "C -0.00 -2.91 6.23", "C -1.27 -3.63 6.70", "H -1.34 -3.62 7.80", "C 0.00 -1.45 2.10 held", "H 0.00 -1.45 1.00 held", "C -1.26 -2.18 2.61 held", "C -5.03 0.00 4.17", "C 0.00 -2.91 4.68", "C -3.77 -0.73 6.25", "C -5.02 -1.45 6.79", "C -5.14 -1.48 8.31", "C -4.41 -1.04 9.35", "C -4.89 -1.09 10.78", "C -6.33 -1.54 11.01", "C -6.79 -1.36 12.45", "C -8.25 -1.76 12.68", "C -8.74 -1.45 14.10", "C -10.20 -1.84 14.34", "C -10.69 -1.50 15.75", "C -12.14 -1.89 16.00", "C -12.63 -1.54 17.41", "C -14.08 -1.93 17.67", "C -14.56 -1.59 19.08", "C -16.01 -1.97 19.33", "H -6.08 -1.94 8.62", "H -3.44 -0.56 9.23", "H -4.77 -0.07 11.20", "H -4.20 -1.72 11.38", "H -6.46 -2.61 10.71", "H -7.01 -0.96 10.34", "H -6.66 -0.29 12.74", "H -6.14 -1.93 13.14", "H -8.38 -2.83 12.46", "H -8.89 -1.22 11.95", "H -8.61 -0.37 14.31", "H -8.09 -1.98 14.83", "H -10.84 -1.33 13.59", "H -10.33 -2.93 14.16", "H -10.04 -1.99 16.50", "H -10.57 -0.41 15.92", "H -12.79 -1.40 15.25", "H -12.27 -2.98 15.83", "H -12.51 -0.45 17.57", "H -11.98 -2.03 18.15", "H -14.21 -3.02 17.49", "H -14.74 -1.43 16.93", "H -14.42 -0.50 19.25", "H -13.90 -2.09 19.82", "H -16.68 -1.49 18.60", "H -16.35 -1.69 20.34", "H -16.16 -3.06 19.23"]}, "run_times": ["rev-vdW-DF2 relaxation of a molecule in VASP, with the learned potential PET-MAD-S choosing the steps (40 atoms): 304 s on 32 vCPUs (Intel Xeon).", "single points of a molecule in VASP, in rev-vdW-DF2, optB88-vdW, BEEF-vdW (40 atoms): 408 s on 32 vCPUs (AMD EPYC).", "single points of a molecule in VASP, in r²SCAN+rVV10 (40 atoms): 608 s on 32 vCPUs (AMD EPYC).", "search over packings with the learned potential PET-MAD-S and D3 (136 atoms): 564 s on 32 vCPUs (Intel Xeon).", "rev-vdW-DF2 relaxation in VASP, with the learned potential PET-MAD-S choosing the steps, 11 runs (56 to 136 atoms): 272 to 1,315 s each on 32 vCPUs (AMD EPYC, Intel Xeon).", "single points in VASP, in rev-vdW-DF2, optB88-vdW, BEEF-vdW, 4 runs (56 to 136 atoms): 323 to 756 s each on 32 vCPUs (AMD EPYC, Intel Xeon).", "single points in VASP, in r²SCAN+rVV10, 6 runs (32 to 136 atoms): 199 to 1,142 s each on 32 vCPUs (AMD EPYC, Intel Xeon).", "single points in VASP, in rev-vdW-DF2, with spin, 3 runs (72 to 136 atoms): 217 to 658 s each on 32 vCPUs (AMD EPYC, Intel Xeon).", "search over packings with the learned potential PET-MAD-S and D3, 2 runs (72 to 80 atoms): 207 to 283 s each on 16 vCPUs (Intel Xeon).", "rev-vdW-DF2 relaxation in VASP, with the learned potential PET-MAD-S choosing the steps, 5 runs (32 to 40 atoms): 292 to 516 s each on 16 vCPUs (AMD EPYC, Intel Xeon).", "single points in VASP, in rev-vdW-DF2, optB88-vdW, BEEF-vdW, 2 runs (32 to 40 atoms): 389 to 541 s each on 16 vCPUs (AMD EPYC)."]}